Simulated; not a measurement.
{"film": "amorphous In–Ga–Zn oxide (In:Ga:Zn = 2:1:2)", "defect": "one added F", "series": "Added F atoms in amorphous In–Ga–Zn oxide (In:Ga:Zn = 2:1:2), from site to site", "method": "Plane-wave PAW DFT in our DFT code, at the one k-point (¼, ¼, ¼) and at the film's own fixed lattice. r²SCAN found the structures, with the middle of a smooth cutoff at 330 eV in the searches and then at 540 eV. HSE06, DD-PBE0 and HISS are single points at those structures, at 510 eV. DD-PBE0 has 1/ε∞ = 0.265 of exact exchange, by the film's calculated ε∞, and HISS is a double range-separated hybrid. An even number of electrons was relaxed without spin, and then tested for a lower magnetic state in r²SCAN, but not in the hybrids. \"HSE06, relaxed\" is no single point, but has each structure converged again in HSE06. At each charge DFT relaxed starting structures about the site. Where a first round of those gave a form of the wanted sort, with an even number of electrons, a learned potential proposed more. The lowest form of that sort was taken, which needn't be the lowest in the cell. Where hops were searched, it then settled, step by step, into any lower minimum that it reaches with its charge kept, either over less than 0.2 eV or, if that minimum is no hop away, by a way no higher than its lowest hop. The film wasn't annealed about it. Only the ion F⁻ was searched, between the film's atoms or in the place of an O that it pushes out. The first starts lay within about 3.5 Å of the chosen O, and were followed wherever they relaxed to. A hop moves the defect by over 1.5 Å, or changes which anions are bonded to each other. It keeps its charge all the way, and in r²SCAN has a barrier back of at least 0.15 eV. Ways on which the charge leaves for a band weren't aimed at, and don't count. A move of under 2.5 Å counts only if the ion both loses a metal and gains one. Changing places with an O was hardly searched. A hop may only cross the void that it's in, and leaving that can take several times as much, so the lowest doesn't show how mobile it is. A hop's barrier is r²SCAN's highest saddle over the start, with no zero-point energy or correction for images. Where it has several, those within 0.1 eV of that one were tested too, and some lower ones, as where its prefactor is large. Its rate adds the waiting time over any of them that lengthens the wait by a quarter or more in some method. An untested one may still be the slowest. A rate is along that one way, and counts no time in any minimum but the start. A hop's end may fall further. A single hop may be undone, so these aren't the activation energies of diffusion. Climbing-image nudged elastic bands (NEBs) ran towards the likeliest neighbouring minima. A saddle was sought at each hump, and any that converged was relaxed down both sides, until saddles, or NEBs with no hump, joined the two ends, or a few rounds had run. The lowest hops found are given, with each sort of end in turn. Rates are from harmonic transition-state theory with quantum modes and no thermal expansion, times Skodje and Truhlar's tunnelling factor for a parabolic barrier. A prefactor is one saddle's rate divided by exp(−barrier/kT), so it includes the zero-point energy, which the barrier leaves out. Every method's rate has r²SCAN's prefactor, in which any other mode within 15 cm⁻¹ of zero counts as 15. The modes are the whole cell's, at the lower cutoff. Structures and charges are r²SCAN's. A way that was still unjoined after a few rounds of NEBs was dropped, unless those put it under every joined hop, in which case more were run. In, Ga and Zn count as bonded to O, F or N within 2.65, 2.35 and 2.5 Å, and to Cl within 0.35 more. Two anions are bonded within 2.1 Å, or 2.3 with Cl. A metal's count of O leaves out an added O₂. Its bond to O is broken or made if it passes that length by 0.15 Å on both sides.", "film's_making": "The film is modelled by 7 cubic, periodic and stoichiometric cells of 161 atoms, with no surface and no hydrogen of their own. A learned potential cooled each from a melt, at 10 K/ps from 1,900 to 700 K, at no pressure. 1 more of this film's cells was dropped for beginning to crystallise. r²SCAN relaxed the cells to zero pressure, though a cube keeps a shear stress of about 1 GPa, and aged them: it put a vacancy (neutral, and +2) or a proton at each O, or a hydride beside each metal atom, relaxed, undid that and relaxed again, and kept any form that was over 0.04 eV lower with no O–O or metal–metal bond. A wider search can still find lower ones. A sputtered or ALD film isn't made so, and its structure may differ.", "known_errors": "At 14 sites of seven such defects in two compositions, r²SCAN's search was repeated with about twice the starts and paths. Two, of F and Cl in an O's place, found lower starts and hadn't ended. Of the others' 14 lowest barriers, eight stayed within 0.05 eV, and six fell, by 3 to 23%, so a lower hop is often missed. Converged again in cells four times as large, in r²SCAN at the lower cutoff, 13 barriers moved by 0.06 eV (root mean square; 4% of their mean), and one of them by about 20%. Another, which moves 26 atoms, didn't converge there. At the same structures, 94 r²SCAN barriers, none of them O₂'s, differed in VASP by 0.05 eV (root mean square; 4% of their mean), and the oxide ion's by 9%. Against the RPA at the same structures, 131 barriers of F, Cl, N₂ and the oxide ion differed by 8% in r²SCAN, 4% in HSE06, 5% in DD-PBE0 and 14% in HISS (root mean squares, over their mean of 1.3 eV). These defects' prefactors weren't tested, and nor was the harmonic approximation.", "lab_check": "We know of no measured barrier or rate that is surely this defect's, so these values are unchecked.", "cell": {"atoms": "In28 Ga14 Zn28 O91", "side_Å": 12.69, "film's_density_g/cm³": 6.03}, "site": "cell 7, site 105, an O that was chosen at random, apart from its cell's others", "charges": [{"charge": "−1", "start": {"it_is": "a fluoride ion", "its_anions": [{"atom": "F", "its_metals_(and_how_many_O_each_has)": "In at 2.12 Å (5 O), Zn at 2.39 Å (4 O), In at 2.48 Å (4 O)", "Bader_charge_e": -0.81}]}, "search": "21 relaxations at neighbouring places, 32 NEBs and 24 saddles, some of which may be the same", "hops": [{"hop": "F moves to another place", "its_move_Å": 4.84, "its_metals": {"kept": "none", "lost": "In2Zn", "gained": "In2"}, "saddles_on_the_way": 1, "film's_change": {"furthest_move": "F by 4.84 Å", "move_over_0.5_Å": "1 F and 2 O"}, "saddle": {"its_unstable_mode_moves_most": "F", "its_anions": [{"atom": "F", "its_metals_(and_how_many_O_each_has)": "Ga at 1.98 Å (4 O), Zn at 2.42 Å (4 O)", "Bader_charge_e": -0.83}], "atoms_within_3.5_Å_of_the_moving_F_xyz": "F 0.00 0.00 0.00; Ga 0.44 1.86 0.54; Zn 2.09 -0.07 -1.22; O 1.24 1.74 -1.20; O -0.91 -0.57 2.23; O 0.61 -0.82 -2.35; O -1.33 2.18 0.82; Ga -0.25 -2.25 -1.62; Ga -0.64 -2.23 1.55; O 0.27 -2.83 0.06; In -2.52 0.51 1.41; O 1.19 1.59 2.21; In -0.31 1.11 -2.74; O 3.17 -1.02 0.01; O -2.08 -2.26 -1.67", "imaginary_wavenumber_cm⁻¹": 124}, "end": {"it_is": "a fluoride ion", "its_anions": [{"atom": "F", "its_metals_(and_how_many_O_each_has)": "In at 2.11 Å (5 O), In at 2.25 Å (5 O)", "Bader_charge_e": -0.8}]}, "end_over_the_start_eV": {"r²SCAN": 0.43, "HSE06": 0.46, "DD-PBE0": 0.47, "HISS": 0.5, "HSE06, relaxed": 0.46}, "barrier_eV": {"r²SCAN": 1.53, "HSE06": 1.47, "DD-PBE0": 1.47, "HISS": 1.47, "HSE06, relaxed": 1.47}, "barrier's_range_across_methods": {"eV": 0.06, "percent_of_their_mean": 4}, "zero-point_change_eV": 0.01, "rates": {"100 °C": {"prefactor_THz": 10.0, "log10_of_the_rate_per_second": {"r²SCAN": -7.7, "HSE06": -6.9, "DD-PBE0": -6.9, "HISS": -6.9, "HSE06, relaxed": -6.9}, "range_in_decades": 0.9}, "250 °C": {"prefactor_THz": 12.0, "log10_of_the_rate_per_second": {"r²SCAN": -1.7, "HSE06": -1.1, "DD-PBE0": -1.1, "HISS": -1.1, "HSE06, relaxed": -1.1}, "range_in_decades": 0.6}, "400 °C": {"prefactor_THz": 12.0, "log10_of_the_rate_per_second": {"r²SCAN": 1.6, "HSE06": 2.1, "DD-PBE0": 2.1, "HISS": 2.1, "HSE06, relaxed": 2.1}, "range_in_decades": 0.5}}}, {"hop": "F changes places with an O", "its_move_Å": 3.11, "its_metals": {"kept": "Zn", "lost": "In2", "gained": "Zn2"}, "saddles_on_the_way": 1, "film's_change": {"furthest_move": "F by 3.11 Å", "move_over_0.5_Å": "1 F, 3 O, 2 Zn and 1 Ga", "bonds_broken": "2 In–O, 1 Ga–O and 4 Zn–O", "bonds_made": "1 In–O and 2 Zn–O"}, "saddle": {"its_unstable_mode_moves_most": "O", "its_anions": [{"atom": "F", "its_metals_(and_how_many_O_each_has)": "Ga at 2.02 Å (5 O), Zn at 2.15 Å (3 O), Zn at 2.31 Å (4 O)", "Bader_charge_e": -0.81}], "moving_O's_metals": "Ga at 1.82 Å (4 O), Zn at 1.92 Å (4 O), In at 2.31 Å (6 O)", "atoms_within_3.5_Å_of_the_moving_O_xyz": "O 0.00 0.00 0.00; Ga -1.51 0.90 0.48; Zn 0.36 -1.20 -1.45; In 0.96 1.14 1.76; F 2.04 0.37 -1.41; O -0.33 2.48 0.32; Zn 0.76 2.09 -1.23; O -1.08 0.72 2.28; O 1.20 -2.54 -0.36; O -1.47 -1.69 -2.25; In 0.90 -2.79 1.58; O -3.26 0.73 0.22; O -2.60 -1.68 1.50", "imaginary_wavenumber_cm⁻¹": 80}, "end": {"it_is": "a fluoride ion", "its_anions": [{"atom": "F", "its_metals_(and_how_many_O_each_has)": "Zn at 2.08 Å (4 O), Zn at 2.11 Å (4 O), Zn at 2.15 Å (3 O)", "Bader_charge_e": -0.81}]}, "end_over_the_start_eV": {"r²SCAN": 0.65, "HSE06": 0.57, "DD-PBE0": 0.55, "HISS": 0.42, "HSE06, relaxed": 0.56}, "barrier_eV": {"r²SCAN": 1.59, "HSE06": 1.49, "DD-PBE0": 1.48, "HISS": 1.37, "HSE06, relaxed": 1.48}, "barrier's_range_across_methods": {"eV": 0.22, "percent_of_their_mean": 15}, "zero-point_change_eV": 0.06, "rates": {"100 °C": {"prefactor_THz": 0.61, "log10_of_the_rate_per_second": {"r²SCAN": -9.7, "HSE06": -8.4, "DD-PBE0": -8.2, "HISS": -6.7, "HSE06, relaxed": -8.2}, "range_in_decades": 3.0}, "250 °C": {"prefactor_THz": 0.87, "log10_of_the_rate_per_second": {"r²SCAN": -3.4, "HSE06": -2.5, "DD-PBE0": -2.3, "HISS": -1.2, "HSE06, relaxed": -2.3}, "range_in_decades": 2.1}, "400 °C": {"prefactor_THz": 1.0, "log10_of_the_rate_per_second": {"r²SCAN": 0.1, "HSE06": 0.8, "DD-PBE0": 0.9, "HISS": 1.8, "HSE06, relaxed": 0.9}, "range_in_decades": 1.7}}}], "barriers_of_the_other_hops_that_were_found,_in_r²SCAN_at_the_lower_cutoff_eV": [1.59, 1.61, 2.11, 2.39]}], "note_on_the_runs": "A run of rough relaxations has up to four, with the time of all and the steps of the longest.", "run_times": ["rough r²SCAN relaxations of a search, in our DFT code, 6 runs (162 atoms): 96 to 2,364 s each on 4 vCPUs (AMD EPYC, Intel Xeon).", "rough r²SCAN bands, with their saddles and descents, in our DFT code, 32 runs (162 atoms): 233 to 4,763 s each on 4 vCPUs (AMD EPYC, AMD EPYC 9755, Intel Xeon).", "r²SCAN saddle search and single point, in our DFT code, 2 runs (162 atoms): 300 to 1,097 s each on 8 vCPUs (AMD EPYC 9755, Intel Xeon).", "single points in HSE06, DD-PBE0, HISS, with the search for lower states, in our DFT code, 4 runs (162 atoms): 39 to 63 s each on one H100.", "HSE06 saddle search and single point, in our DFT code, 2 runs (162 atoms): 32 to 33 s each on one H100.", "r²SCAN relaxation and single point, in our DFT code, 2 runs (162 atoms): 220 to 690 s each on 8 vCPUs (AMD EPYC 9755, Intel Xeon).", "HSE06 relaxation and single point, in our DFT code, 2 runs (162 atoms): 22 to 24 s each on one H100.", "the whole cell's rough r²SCAN force constants, by finite differences, in our DFT code, 3 runs (162 atoms): 182 to 204 s each on one H100."]}